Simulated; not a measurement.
{"formula": "Ca2IrCu", "space_group": "P4/mmm", "property": "plasma frequency and Fermi velocity", "method": {"name": "r²SCAN", "program": "The DFT code and BoltzTraP2 26.3.1", "known_error": "In our tests on 28 metals, its plasma frequencies missed the measured ones by 13% in the median and were mostly too high, most of all in the magnets Fe and FeSn, at 1.7 and 2.6 times the measured."}, "notes": ["BoltzTraP2 interpolated the bands from 1470 irreducible k-points. The sums over the Fermi surface are at 300 K, without spin–orbit coupling. The plasma frequency is Drude's, unscreened. All electrons are taken to have one mean free path λ, which isn't calculated. Correlations that make electrons heavier are left out."], "values": {"plasma_frequency_eV": 4.43, "rms_fermi_velocity_1e5_m_per_s": 7.48, "resistivity_times_mean_free_path_1e-16_ohm_m2": 19.8, "lowest_plasma_frequency_eV": 4.36, "highest_plasma_frequency_eV": 4.46, "resistivity_times_mean_free_path_along_best_axis_1e-16_ohm_m2": 19.2, "resistivity_times_mean_free_path_along_worst_axis_1e-16_ohm_m2": 21.1}, "structure": {"cell": {"a": 3.386, "c": 7.224}, "sites": [["Ca", "2g", 0, 0, 0.2332], ["Ir", "1c", 0.5, 0.5, 0], ["Cu", "1d", 0.5, 0.5, 0.5]], "relaxed_in": "r²SCAN", "starting_structure": "a guess, made by putting other elements into a known structure and scaling its cell"}, "ground_state": {"method": "r²SCAN", "program": "dft", "energy_above_hull_meV_per_atom": 194, "magnetic_order": "none"}, "notes_on_the_results": {"notes": ["The plasma frequency is 4.46 eV in the ab plane and 4.36 along c, with a root mean square of 4.43. On their own k-mesh, these sums have 0.28 states per eV and atom at the Fermi level.", "The resistivity times λ is 19.2 × 10⁻¹⁶ Ω m² in the ab plane and 21.1 along c, with a harmonic mean of 19.8."]}, "run_times": {"this_property": ["r²SCAN single point with band energies, 6 runs (4 atoms, 512 k-points): from 11 s (bands at 105 k-points) to 16 s (bands at 550 k-points) on 4 vCPUs (AMD EPYC), summing to 80 s.", "r²SCAN single point with band energies (4 atoms, 512 k-points, bands at 1,470 k-points): 10 s on 16 vCPUs (AMD EPYC).", "BoltzTraP2, band interpolation and Boltzmann transport, 4 runs (4 atoms, 5 bands): from 9 s (550 irreducible k-points) to 23 s (1,470 irreducible k-points) on 4 vCPUs (AMD EPYC), summing to 60 s.", "Together these used 12 vCPU-minutes."]}}